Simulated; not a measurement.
{"title": "Ordered monolayers of R–COOH (R = octyl) on bare Cu₂O(111)", "method": "Plane-wave PAW DFT in VASP 6.6.1, at 0 K with no vibrations. rev-vdW-DF2 relaxed the structures, and r²SCAN+rVV10, optB88-vdW and BEEF-vdW are single points on those. The three vdW-DFs use VASP's recommended PAW datasets at 500 eV, and r²SCAN+rVV10 harder ones at 600 eV. The single points have real-space projectors, a dipole correction and on a metal a finer mesh of k-points than the relaxations. Smearing is Gaussian, of 0.15 eV on a metal and otherwise 0.03, and energies are extrapolated to none. At each density, rigid molecules with extended chains were packed from random starts, the learned potential PET-MAD-S with D3 relaxed and varied the best of those, and DFT relaxed the lowest few. The free molecule is the lowest of up to four conformers, with its chain extended. A second search on the potential began from the lowest arrangements of the heads and their protons that it had found with ethyl tails.", "known_errors": "This kind of calculation missed our marks against measured monolayers, each of which was compared at its measured density, or else at the one with the lowest energy per molecule. For 33 layers the change of work function was off by 0.5 to 0.6 eV (69 to 87%, by the functional), mostly too negative, which is about as poor as guessing one value. Only 8 of those were measured from a clean face, and there rev-vdW-DF2 was off by 0.4 eV (56%). The tilts of 22 were off by 23° (109%), mostly too large. The thicknesses of 13 were off by 18%, and the densities of 18 by 19%, both mostly too small. The energies are unchecked. A second, harder search of 55 random layers found a packing over 0.1 eV lower for 3 of them, by up to 0.3 eV (16%). It moved their changes of work function, which depend strongly on the packing, by about 0.14 eV (12%) on average, and by up to 1.6 eV. Finer k-points moved 16 layers' energies by at most 0.02 eV (0.3% on average). The layer is a perfect crystal with at most three molecules in its cell, on a flat face. So small a cell can space the heads unevenly, which overstates a layer's crowding. A real layer has disordered chains, domains and pinholes, and may rebuild the face, as thiolates do on Cu, Ag and Au by binding adatoms. The search started from the stated form of the head, with acidic protons free to move, so another form may be lower. No barrier to forming the layer, or to its falling apart, was calculated. The energies leave out the entropy that a gas loses on binding, and any solvent, so they don't by themselves say which density forms. ", "face": {"name": "bare Cu₂O(111)", "made": "The slab was cut from the bulk crystal, with 4 trilayers, of which the lowest 2 are held. Its back is bare and relaxed. It keeps the lattice constants of r²SCAN+rVV10, and was relaxed again in each layer's own cell.", "reference": "In some cells the clean face takes another form, which in rev-vdW-DF2 lowers its energy by 0.13 eV per nm², and changes its work function by -0.13 eV. The energies and changes of work function all count from that form, whose gain per area and vacuum level are from runs in one such cell.", "caveat": "This is the stoichiometric face, whose singly bonded Cu have sunk sideways, 1.6 Å from their sites, and move easily. A face without them may be more stable, and wasn't tried."}, "molecule": {"formula": "C₉H₁₈O₂", "smiles": "OC(=O)CCCCCCCC", "R": "octyl"}, "equation": "R–COOH → RCOO* + H*", "notation": "* marks what is on the face, and a negative energy is downhill from the clean face and the gas. The H* is on one of the face's anions. A tilt is from the face's normal, and the thickness runs from the clean face's highest atom to each molecule's highest, both other than H, and is averaged over the cell's molecules. The change of work function is that of the vacuum level over the face, against that under the slab. It leaves out band bending.", "layers": [{"molecules_per_nm²": 4.84, "area_per_molecule_Å²": 20.7, "molecules_in_the_cell": 3, "k_points": "2×3", "energy_of_the_equation_per_molecule_eV": {"rev-vdW-DF2": -1.87, "r²SCAN+rVV10": -2.0, "optB88-vdW": -2.26, "BEEF-vdW": -1.49}, "energy_per_area_in_rev-vdW-DF2_eV_per_nm²": -9.1, "change_of_work_function_eV": {"rev-vdW-DF2": -1.54, "r²SCAN+rVV10": -1.57, "optB88-vdW": -1.53, "BEEF-vdW": -1.4}, "tilt_of_each_tail_degrees": [37, 39, 35], "thickness_Å": 10.6, "gauche_bonds_within_the_cell's_tails": 0, "each_molecule's_bonds_to_the_face_Å": ["none", "O–Cu 1.86", "O–Cu 1.85"], "packings_relaxed_with_the_potential": 480, "DFT's_other_packings_above_it_eV_per_molecule": [0.04, 0.11, 0.13], "notes_on_the_results": {"doubts": ["Not every molecule has a bond to the face, going by distances.", "Protons moved as it relaxed. In each cell the molecules have given 2 to the face, where by the equation they give 3. The values are of the relaxed structure.", "One of the face's Cu has moved by 1.2 Å under the layer, and the values include that change of the face."]}}, {"molecules_per_nm²": 3.23, "area_per_molecule_Å²": 31.0, "molecules_in_the_cell": 1, "k_points": "3×3", "energy_of_the_equation_per_molecule_eV": {"rev-vdW-DF2": -2.05, "r²SCAN+rVV10": -2.14, "optB88-vdW": -2.36, "BEEF-vdW": -1.8}, "energy_per_area_in_rev-vdW-DF2_eV_per_nm²": -6.6, "change_of_work_function_eV": {"rev-vdW-DF2": -1.3, "r²SCAN+rVV10": -1.34, "optB88-vdW": -1.3, "BEEF-vdW": -1.21}, "tilt_of_each_tail_degrees": [53], "thickness_Å": 8.6, "gauche_bonds_within_the_cell's_tails": 0, "each_molecule's_bonds_to_the_face_Å": ["O–Cu 1.86"], "packings_relaxed_with_the_potential": 233, "DFT's_other_packings_above_it_eV_per_molecule": [0.05, 0.06], "doubts": ["Some of these results are doubtful; see the notes after them."], "notes_on_the_results": {"doubts": ["Protons moved as it relaxed. In each cell the molecules have given none to the face, where by the equation they give 1. The values are of the relaxed structure.", "One of the face's Cu has moved by 1.4 Å under the layer, and the values include that change of the face."]}}], "between_the_densities": {"molecules_per_nm²_with_the_lowest_energy_per_molecule": {"rev-vdW-DF2": 3.23, "r²SCAN+rVV10": 3.23, "optB88-vdW": 3.23, "BEEF-vdW": 3.23}, "one_density_is_within_0.05_eV_of_the_lowest_in_every_method": true, "energy_of_each_added_molecule_eV": {"from 3.23 to 4.84 per nm²": {"rev-vdW-DF2": -1.5, "r²SCAN+rVV10": -1.7, "optB88-vdW": -2.1, "BEEF-vdW": -0.9}}, "note": "An added molecule's energy is a small difference between two layers, which magnifies their errors several times."}, "structure_of_one_layer": {"molecules_per_nm²": 3.23, "cell_Å": [[2.991, -5.181, 0.0], [2.991, 5.181, 0.0], [0.0, 0.0, 42.0]], "atoms_Å": ["O 3.50 1.74 1.00 held", "Cu 0.98 -0.50 2.22 held", "Cu 2.12 2.66 1.72 held", "Cu 1.95 -2.58 1.63 held", "Cu 3.38 0.08 1.69 held", "O 3.50 -1.71 2.11 held", "O 2.84 -4.79 3.47 held", "Cu 3.04 -1.50 3.91 held", "Cu 4.33 1.22 4.16 held", "Cu 1.33 1.23 4.21 held", "Cu 2.77 3.87 4.25 held", "O 2.84 2.11 4.84 held", "O 2.77 -1.35 5.78", "Cu 2.83 2.11 6.67", "Cu 1.29 -0.48 6.54", "Cu 4.26 -0.49 6.53", "Cu 2.78 -3.06 6.56", "O 5.77 0.38 7.25", "O 2.80 2.12 8.52", "Cu 2.56 5.44 9.10", "Cu 4.21 -2.19 8.91", "Cu 4.32 3.00 9.08", "Cu 2.76 0.32 8.92", "O 2.81 -1.33 9.78", "O 5.56 0.27 10.97", "C 4.91 -0.15 11.97", "O 3.80 -0.81 11.95", "C 5.54 0.09 13.32", "C 6.60 -0.99 13.63", "C 7.42 -0.63 14.87", "C 8.45 -1.69 15.24", "C 9.30 -1.29 16.46", "C 10.35 -2.33 16.84", "C 11.20 -1.91 18.04", "C 12.26 -2.96 18.42", "H 6.02 1.08 13.29", "H 4.76 0.09 14.10", "H 6.10 -1.97 13.77", "H 7.28 -1.09 12.76", "H 6.74 -0.46 15.73", "H 7.93 0.34 14.69", "H 9.11 -1.87 14.38", "H 7.94 -2.65 15.45", "H 9.80 -0.32 16.25", "H 8.63 -1.10 17.32", "H 9.85 -3.29 17.07", "H 11.01 -2.53 15.97", "H 11.70 -0.95 17.82", "H 10.55 -1.72 18.91", "H 12.93 -3.16 17.57", "H 11.78 -3.91 18.69", "H 12.87 -2.63 19.27", "H 3.32 -1.06 10.93"]}, "run_times": ["rev-vdW-DF2 relaxation of a molecule in VASP, with the learned potential PET-MAD-S choosing the steps, 2 runs (29 atoms): 282 to 550 s each on 32 vCPUs (AMD EPYC, Intel Xeon).", "single points of a molecule in VASP, in rev-vdW-DF2, optB88-vdW, BEEF-vdW (29 atoms): 417 s on 32 vCPUs (AMD EPYC).", "single points of a molecule in VASP, in r²SCAN+rVV10 (29 atoms): 352 s on 32 vCPUs (AMD EPYC).", "search over packings with the learned potential PET-MAD-S and D3, 7 runs (81 to 135 atoms): 861 to 2,361 s each on 32 vCPUs (AMD EPYC, Intel Xeon).", "rev-vdW-DF2 relaxation in VASP, with the learned potential PET-MAD-S choosing the steps, 7 runs (53 to 135 atoms): 1,238 to 13,327 s each on 32 vCPUs (AMD EPYC, Intel Xeon).", "rev-vdW-DF2 relaxation in VASP, with the learned potential PET-MAD-S choosing the steps, 4 runs (24 to 48 atoms): 1,128 to 3,657 s each on 16 vCPUs (AMD EPYC).", "single points in VASP, in rev-vdW-DF2, optB88-vdW, BEEF-vdW, 2 runs (53 to 135 atoms): 582 to 1,559 s each on 32 vCPUs (AMD EPYC, Intel Xeon).", "single points in VASP, in r²SCAN+rVV10, 4 runs (24 to 135 atoms): 332 to 1,356 s each on 32 vCPUs (AMD EPYC, Intel Xeon).", "single points in VASP, in rev-vdW-DF2, with spin, 2 runs (53 to 135 atoms): 500 to 1,080 s each on 32 vCPUs (AMD EPYC).", "single points in VASP, in rev-vdW-DF2, optB88-vdW, BEEF-vdW, 2 runs (24 to 48 atoms): 1,032 to 1,145 s each on 16 vCPUs (AMD EPYC, Intel Xeon).", "search over packings with the learned potential PET-MAD-S and D3, 7 runs (35 to 53 atoms): 181 to 472 s each on 16 vCPUs (AMD EPYC, Intel Xeon)."]}